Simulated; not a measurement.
{"film": "amorphous Ga–Zn oxide (Ga:Zn = 2:1)", "defect": "one H in an oxygen vacancy", "series": "Single H atoms in oxygen vacancies in amorphous Ga–Zn oxide (Ga:Zn = 2:1), from site to site", "method": "Plane-wave PAW DFT in our DFT code, at the one k-point (¼, ¼, ¼) and at the film's own fixed lattice. r²SCAN found the structures, with the middle of a smooth cutoff at 330 eV in the searches and then at 540 eV. HSE06, DD-PBE0 and HISS are single points at those structures, at 510 eV. DD-PBE0 has 1/ε∞ = 0.313 of exact exchange, by the film's calculated ε∞, and HISS is a double range-separated hybrid. An even number of electrons was relaxed without spin, and then tested for a lower magnetic state in r²SCAN, but in the hybrids only at saddles with a narrow gap. \"HSE06, relaxed\" is no single point, but has each structure converged again in HSE06. At each charge DFT relaxed starting structures about the site, and for a full shell that stayed there a learned potential proposed more. The lowest form at the site was taken, which needn't be the lowest in the cell. Where hops were searched, it then settled, step by step, into any lower minimum that it reaches with its electrons kept, either over less than 0.2 eV or, if that minimum is no hop away, by a way no higher than its lowest hop. Values are for the settled form unless they say otherwise. Only forms with the H on metal were searched, and a hydroxyl beside trapped electrons may lie lower. Further electrons count as the defect's if a metal within 4.2 Å of the H has a good share of them, so their trap may be a new bond beside it. Some starts at −1 moved metals or an O by 1 to 3 Å to make room for one, and how fast such a form arises is unknown. The learned potential followed up only the first round of those starts, and only where that gave a new or lower form. A hop moves an O or H by over 1.5 Å to another site, or changes what an H is bonded to. It keeps any trapped electrons at every minimum and saddle on its way, and in r²SCAN has a barrier back of at least 0.15 eV. Its barrier is r²SCAN's highest saddle over the start, with no zero-point energy or correction for images. Where it has several, those within 0.1 eV of that one were tested too, and some lower ones, as where its prefactor is large. Its rate adds the waiting time over any of them that lengthens the wait by a quarter or more in some method. An untested one may still be the slowest. A rate is along that one way, and counts no time in any minimum but the start. A hop's end may fall further. A single hop may be undone, so these aren't the activation energies of diffusion. Climbing-image nudged elastic bands (NEBs) ran towards the likeliest neighbouring minima. A saddle was sought at each hump, and any that converged was relaxed down both sides, until saddles, or NEBs with no hump, joined the two ends, or a few rounds had run. The lowest hops found are given, with each sort of end in turn. Rates are from harmonic transition-state theory with quantum modes and no thermal expansion, times Skodje and Truhlar's tunnelling factor for a parabolic barrier. A prefactor is one saddle's rate divided by exp(−barrier/kT), so it includes the zero-point energy, which the barrier leaves out. Every method's rate has r²SCAN's prefactor, in which any other mode within 15 cm⁻¹ of zero counts as 15. The modes are the whole cell's, at the lower cutoff. Structures and charges are r²SCAN's. In, Ga and Zn count as bonded to O within 2.65, 2.35 and 2.5 Å, and to H within 2.45, 2.2 and 2.25. A bond to O is broken or made if it passes that by 0.15 Å on both sides. Coordinates are in Å from the O, the vacant site, the H or the middle of two H.", "film's_making": "The film is modelled by 8 cubic, periodic and stoichiometric cells of 168 atoms, with no surface and no hydrogen of their own. A learned potential cooled each from a melt, at 10 K/ps from 1,900 to 700 K, at no pressure. r²SCAN relaxed the cells to zero pressure, though a cube keeps a shear stress of about 1 GPa, and aged them: it put a vacancy (neutral, and +2) or a proton at each O, or a hydride beside each metal atom, relaxed, undid that and relaxed again, and kept any form that was over 0.04 eV lower with no O–O or metal–metal bond. A wider search can still find lower ones. A sputtered or ALD film isn't made so, and its structure may differ.", "known_errors": "At 34 sites r²SCAN's search was repeated with twice the effort and another seed. Of their 50 lowest barriers, 37 stayed within 0.05 eV. The rest moved by a median of 24%, and three several-fold, mostly as the defect began in another form. At the full cutoff and with opposite finite differences, 12 hops' r²SCAN prefactors moved by 0.08 of a decade (root mean square; 20%), but the harmonic approximation itself wasn't tested. Converged again in cells eight times as large, in r²SCAN at the lower cutoff, 61 barriers moved by 0.10 eV (root mean square; 12% of their mean), and most where the defect rearranges the film widely. Nine more had saddles whose filled level lay over r²SCAN's conduction edge or within 0.3 eV of it, and at least four of those ionised. Even with their electrons kept at the defect, the nine fell by 25% on average (17% in HSE06 at those structures), and two by over 75%. At the same structures, 31 r²SCAN barriers differed in VASP by 0.05 eV (root mean square; 6%). Against the RPA at the same structures, 36 barriers of defects with H were on average 12% lower in r²SCAN, and 7 to 8% in HSE06 and DD-PBE0, while HISS's scattered by 12%. For 24 of bare vacancies, the root mean square difference was 5% in HSE06 and DD-PBE0, 10% in r²SCAN and 14% in HISS.", "lab_check": "We found no measured barrier or rate that is known to be this defect's, so these values are unchecked. Models of films' anneals and transistors' drift that were built on like calculations have missed their tests against measurements.", "cell": {"atoms": "Ga48 Zn24 O96", "side_Å": 12.8, "film's_density_g/cm³": 5.08}, "site": "cell 4, site 161 (Ga2Zn), an O that was chosen at random, apart from its cell's others, but its defect then led to a lower form of the cell, in which it needn't be a typical one", "charges": [{"charge": "+1", "start": {"vacant_O_site_in_the_perfect_film": {"its_metals_(and_how_many_O_each_has)": "Ga at 1.83 Å (4 O), Ga at 1.96 Å (5 O), Zn at 2.02 Å (4 O)", "Bader_charge_e": -1.31, "electron's_potential_energy_over_the_mean_at_O_eV": 0.47}, "hydrogen_is": "H on metal", "hydrogen": [{"nearest_O_Å": 2.167, "its_metals": "Ga at 1.54 Å (3 O), Zn at 2.07 Å (4 O)", "Bader_charge_e": -0.38}]}, "search": "36 relaxations at neighbouring places, 18 NEBs and 27 saddles", "hops": [{"hop": "from H on metal to a hydroxyl", "saddles_on_the_way": 1, "H_moves_Å": [1.58], "film's_change": {"furthest_move": "Zn by 0.44 Å"}, "saddle": {"its_unstable_mode_moves_most": "H", "hydrogen": [{"nearest_O_Å": 1.228, "next_O_Å": 2.65, "between_those_O_Å": 3.04, "nearest_O's_metals": "Ga at 1.85 Å (4 O), Zn at 2.08 Å (4 O), Zn at 2.11 Å (4 O)", "Bader_charge_e": 0.21}], "atoms_within_3.5_Å_of_the_moving_H_xyz": "H 0.00 0.00 0.00; O 0.88 0.48 0.71; Ga -1.06 -1.15 -1.07; Zn 1.66 -0.96 -0.57; Ga -0.06 0.80 2.27; O -0.49 2.20 -1.39; O 1.58 0.32 -2.16; Ga -1.33 2.76 0.14; O -1.08 -0.63 2.88; O -1.06 2.26 1.92; Ga 1.29 2.14 -1.95; Zn 2.20 2.11 0.91; O -1.39 -2.85 -0.42; O -2.57 -0.35 -1.89; O -0.34 -1.72 -2.86; O 1.64 -2.87 0.64; Zn -1.87 1.33 -2.56", "imaginary_wavenumber_cm⁻¹": 1132}, "end": {"hydrogen_is": "a hydroxyl", "hydrogen": [{"nearest_O_Å": 0.992, "next_O_Å": 1.78, "between_those_O_Å": 2.73, "nearest_O's_metals": "Ga at 1.87 Å (4 O), Zn at 2.10 Å (4 O), Zn at 2.22 Å (4 O)", "Bader_charge_e": 0.6}], "trapped_electrons": {"of_the_highest_filled_level": "Ga with 3 O has 27% (and gains 0.79 e), Zn with 4 O has 17% (and gains 0.30 e)", "closest_of_those_metals": "Ga–Zn at 2.40 Å, against 3.45 in the perfect film"}}, "end_over_the_start_eV": {"r²SCAN": 0.53, "HSE06": 0.52, "DD-PBE0": 0.59, "HISS": 0.73, "HSE06, relaxed": 0.52}, "barrier_eV": {"r²SCAN": 0.88, "HSE06": 0.93, "DD-PBE0": 1.02, "HISS": 1.19, "HSE06, relaxed": 0.93}, "barrier's_range_across_methods": {"eV": 0.31, "percent_of_their_mean": 31}, "zero-point_change_eV": -0.1, "rates": {"100 °C": {"prefactor_THz": 300.0, "log10_of_the_rate_per_second": {"r²SCAN": 2.5, "HSE06": 1.9, "DD-PBE0": 0.7, "HISS": -1.6, "HSE06, relaxed": 1.9}, "range_in_decades": 4.1, "H's_rate_over_D's": 3.4}, "250 °C": {"prefactor_THz": 100.0, "log10_of_the_rate_per_second": {"r²SCAN": 5.5, "HSE06": 5.0, "DD-PBE0": 4.2, "HISS": 2.5, "HSE06, relaxed": 5.0}, "range_in_decades": 2.9, "H's_rate_over_D's": 2.3}, "400 °C": {"prefactor_THz": 62.0, "log10_of_the_rate_per_second": {"r²SCAN": 7.2, "HSE06": 6.8, "DD-PBE0": 6.2, "HISS": 4.9, "HSE06, relaxed": 6.8}, "range_in_decades": 2.3, "H's_rate_over_D's": 1.9}}}, {"hop": "from H on metal to a hydroxyl", "saddles_on_the_way": 1, "H_moves_Å": [1.69], "film's_change": {"furthest_move": "Zn by 0.37 Å"}, "saddle": {"its_unstable_mode_moves_most": "H", "hydrogen": [{"nearest_O_Å": 1.292, "next_O_Å": 2.41, "between_those_O_Å": 2.96, "nearest_O's_metals": "Ga at 1.90 Å (4 O), Ga at 1.96 Å (4 O), Zn at 2.18 Å (4 O)", "Bader_charge_e": 0.2}], "atoms_within_3.5_Å_of_the_moving_H_xyz": "H 0.00 0.00 0.00; O 0.04 1.25 -0.32; Ga -0.62 -1.71 -0.24; Zn -1.48 0.66 -1.77; O 1.66 -0.11 1.74; O 2.12 -0.30 -1.31; Ga -0.87 2.13 1.09; Zn 2.08 -1.44 0.43; Ga 1.85 1.49 -1.03; O -2.14 -1.04 -1.17; Ga 1.00 -0.82 -2.69; O 0.17 -2.33 -1.99; Ga 0.52 0.16 3.10; O -0.28 0.33 -3.27; O -0.52 1.64 2.84; O -2.68 1.79 1.01", "imaginary_wavenumber_cm⁻¹": 1224}, "end": {"hydrogen_is": "a hydroxyl", "hydrogen": [{"nearest_O_Å": 1.013, "next_O_Å": 1.67, "between_those_O_Å": 2.61, "nearest_O's_metals": "Ga at 1.95 Å (4 O), Ga at 2.09 Å (4 O), Zn at 2.20 Å (4 O)", "Bader_charge_e": 0.61}], "trapped_electrons": {"of_the_highest_filled_level": "Ga with 3 O has 28% (and gains 0.82 e), Zn with 4 O has 16% (and gains 0.26 e)", "closest_of_those_metals": "Ga–Zn at 2.42 Å, against 3.45 in the perfect film"}}, "end_over_the_start_eV": {"r²SCAN": 0.76, "HSE06": 0.77, "DD-PBE0": 0.87, "HISS": 1.04, "HSE06, relaxed": 0.77}, "barrier_eV": {"r²SCAN": 1.15, "HSE06": 1.23, "DD-PBE0": 1.35, "HISS": 1.54, "HSE06, relaxed": 1.23}, "barrier's_range_across_methods": {"eV": 0.39, "percent_of_their_mean": 30}, "zero-point_change_eV": -0.1, "rates": {"100 °C": {"prefactor_THz": 420.0, "log10_of_the_rate_per_second": {"r²SCAN": -0.9, "HSE06": -2.0, "DD-PBE0": -3.6, "HISS": -6.2, "HSE06, relaxed": -2.0}, "range_in_decades": 5.3, "H's_rate_over_D's": 3.8}, "250 °C": {"prefactor_THz": 120.0, "log10_of_the_rate_per_second": {"r²SCAN": 3.0, "HSE06": 2.2, "DD-PBE0": 1.1, "HISS": -0.8, "HSE06, relaxed": 2.2}, "range_in_decades": 3.7, "H's_rate_over_D's": 2.3}, "400 °C": {"prefactor_THz": 73.0, "log10_of_the_rate_per_second": {"r²SCAN": 5.2, "HSE06": 4.6, "DD-PBE0": 3.8, "HISS": 2.3, "HSE06, relaxed": 4.6}, "range_in_decades": 2.9, "H's_rate_over_D's": 1.9}}}, {"hop": "H moves among the metals", "saddles_on_the_way": 1, "H_moves_Å": [2.07], "film's_change": {"furthest_move": "O by 1.25 Å", "move_over_0.5_Å": "5 O and 1 Ga", "bonds_broken": "1 Zn–O", "bonds_made": "3 Ga–O"}, "saddle": {"its_unstable_mode_moves_most": "H", "hydrogen": [{"nearest_O_Å": 2.55, "its_metals": "Zn at 1.52 Å (2 O)", "Bader_charge_e": -0.32}], "atoms_within_3.5_Å_of_the_moving_H_xyz": "H 0.00 0.00 0.00; Zn 0.80 0.26 -1.27; O -0.41 2.52 -0.04; O 0.80 -2.55 0.19; O -1.91 -1.72 -1.01; Ga -0.93 2.07 1.64; O -1.80 0.53 2.23; Ga -2.20 -0.38 -2.09; Ga -0.67 -0.87 2.87; O 1.24 -0.86 2.69; O 1.94 -1.03 -2.24; O 0.63 1.47 -2.76; O 2.35 1.88 1.13; Ga 1.79 -2.36 1.64; Ga 1.45 -2.73 -1.43; Ga -2.27 -2.52 0.70; O -1.13 -2.48 2.15", "imaginary_wavenumber_cm⁻¹": 120}, "end": {"hydrogen_is": "H on metal", "hydrogen": [{"nearest_O_Å": 2.634, "its_metals": "Zn at 1.53 Å (2 O)", "Bader_charge_e": -0.34}]}, "end_over_the_start_eV": {"r²SCAN": 1.36, "HSE06": 1.43, "DD-PBE0": 1.47, "HISS": 1.62, "HSE06, relaxed": 1.43}, "barrier_eV": {"r²SCAN": 1.65, "HSE06": 1.75, "DD-PBE0": 1.79, "HISS": 1.87, "HSE06, relaxed": 1.74}, "barrier's_range_across_methods": {"eV": 0.22, "percent_of_their_mean": 12}, "zero-point_change_eV": -0.04, "rates": {"100 °C": {"prefactor_THz": 87.0, "log10_of_the_rate_per_second": {"r²SCAN": -8.4, "HSE06": -9.7, "DD-PBE0": -10.2, "HISS": -11.3, "HSE06, relaxed": -9.6}, "range_in_decades": 2.9, "H's_rate_over_D's": 1.3}, "250 °C": {"prefactor_THz": 79.0, "log10_of_the_rate_per_second": {"r²SCAN": -2.0, "HSE06": -2.9, "DD-PBE0": -3.3, "HISS": -4.1, "HSE06, relaxed": -2.9}, "range_in_decades": 2.1, "H's_rate_over_D's": 1.2}, "400 °C": {"prefactor_THz": 75.0, "log10_of_the_rate_per_second": {"r²SCAN": 1.5, "HSE06": 0.8, "DD-PBE0": 0.5, "HISS": -0.1, "HSE06, relaxed": 0.8}, "range_in_decades": 1.6, "H's_rate_over_D's": 1.2}}}]}], "note_on_the_runs": "A run of rough relaxations has up to four, with the time of all and the steps of the longest.", "run_times": ["rough r²SCAN relaxations of a search, in our DFT code, 29 runs (168 atoms): 526 to 1,476 s each on 4 vCPUs (AMD EPYC, Intel Xeon).", "rough r²SCAN bands, with their saddles and descents, in our DFT code, 17 runs (168 atoms): 664 to 6,517 s each on 4 vCPUs (AMD EPYC, Intel Xeon).", "rough r²SCAN bands, with their saddles and descents, in our DFT code, 22 runs (168 atoms): 69 to 3,506 s each on 8 vCPUs (AMD EPYC, Intel Xeon).", "rough r²SCAN bands, with their saddles and descents, in our DFT code, 21 runs (168 atoms): 23 to 94 s each on one H100.", "rough r²SCAN relaxations of a search, in our DFT code, 9 runs (168 atoms): 23 to 57 s each on one H100.", "r²SCAN saddle search and single point, in our DFT code, 3 runs (168 atoms): 14 to 19 s each on one H100.", "single points in HSE06, DD-PBE0, HISS, with the search for lower states, in our DFT code, 6 runs (168 atoms): 40 to 78 s each on one H100.", "HSE06 saddle search and single point, in our DFT code, 3 runs (168 atoms): 27 to 38 s each on one H100.", "r²SCAN relaxation and single point, in our DFT code, 3 runs (168 atoms): 17 to 19 s each on one H100.", "HSE06 relaxation and single point, in our DFT code, 3 runs (168 atoms): 21 to 33 s each on one H100.", "the whole cell's rough r²SCAN force constants, by finite differences, in our DFT code, 4 runs (168 atoms): 171 to 216 s each on one H100."]}